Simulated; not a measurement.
{"formula": "EuScIn6", "space_group": "P4/mmm", "property": "plasma frequency and Fermi velocity", "method": {"name": "r²SCAN", "program": "The DFT code and BoltzTraP2 26.3.1", "known_error": "In our tests on 28 metals, its plasma frequencies missed the measured ones by 13% in the median and were mostly too high, most of all in the magnets Fe and FeSn, at 1.7 and 2.6 times the measured."}, "notes": ["BoltzTraP2 interpolated the bands from 851 irreducible k-points. The sums over the Fermi surface are at 300 K, without spin–orbit coupling. The plasma frequency is Drude's, unscreened. All electrons are taken to have one mean free path λ, which isn't calculated. Correlations that make electrons heavier are left out.", "These are the figures of the magnetic order that is given, and can change much with that order.", "The remaining notes are on the crystal's structure and ground state.", "r²SCAN puts Eu's filled 4f levels too high, which narrows the gap of a compound of divalent Eu or closes it, and its volume can be 5% too small.", "r²SCAN can choose the wrong magnetic order in a metal."], "values": {"plasma_frequency_eV": 4.29, "rms_fermi_velocity_1e5_m_per_s": 5.85, "resistivity_times_mean_free_path_1e-16_ohm_m2": 17.3, "lowest_plasma_frequency_eV": 4.28, "highest_plasma_frequency_eV": 4.31, "resistivity_times_mean_free_path_along_best_axis_1e-16_ohm_m2": 17.1, "resistivity_times_mean_free_path_along_worst_axis_1e-16_ohm_m2": 17.9}, "structure": {"cell": {"a": 4.6, "c": 9.161}, "sites": [["Eu", "1a", 0, 0, 0], ["Sc", "1b", 0, 0, 0.5], ["In", "1c", 0.5, 0.5, 0], ["In", "1d", 0.5, 0.5, 0.5], ["In", "4i", 0, 0.5, 0.2606]], "relaxed_in": "r²SCAN", "starting_structure": "a guess, made by putting other elements into another crystal's structure, and relaxing or resizing it with learned potentials"}, "ground_state": {"method": "r²SCAN", "program": "dft", "energy_above_hull_meV_per_atom": 0, "magnetic_order": "antiferromagnetic"}, "notes_on_the_results": {"notes": ["The plasma frequency is 4.28 eV in the ab plane and 4.31 along c, with a root mean square of 4.29. On their own k-mesh, these sums have 0.50 states per eV and atom at the Fermi level.", "The resistivity times λ is 17.1 × 10⁻¹⁶ Ω m² in the ab plane and 17.9 along c, with a harmonic mean of 17.3."]}, "run_times": {"this_property": ["r²SCAN single point with band energies, 10 runs (16 atoms, 243 k-points, spin-polarised): from 29 s (bands at 27 k-points) to 3.9 min (bands at 320 k-points) on 16 vCPUs, summing to 18 min.", "BoltzTraP2, band interpolation and Boltzmann transport, 5 runs (16 atoms, 14 bands): from 7 s (27 irreducible k-points) to 24 s (851 irreducible k-points) on 4 vCPUs (AMD EPYC), summing to 58 s.", "Together these used 5.0 vCPU-hours."]}}